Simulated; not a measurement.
{"series": "Wet etching by HO₂⁻, as an oxidant, with 3 further water molecules: Ge–GeH₃, with H or GeH₃ on the centre", "what_changes": "the number of GeH₃ groups on the centre", "about": "These values are gathered from the members' own records, and the series may have further members that aren't given here. A pair of members is compared in the methods that have both. The methods disagree on it if two put it in opposite orders, each by more than any stated margin, and it's otherwise too close to tell if one is within that margin. Signs are counted likewise. A percentage is null where the mean size is within the margin. Agreement between methods doesn't show that they're right.", "quantities": [{"quantity": "the free-energy barrier at 25 °C, in kJ/mol, as the largest rise from the separate reactants, their complex or an intermediate", "methods_and_checks": ["Each cluster is a free molecule, whose name gives the bond that breaks after a dash, or as atoms 1 and 2 of its SMILES, and one step's rate isn't a film's etch rate. The functionals' values are def2-TZVPD single points by PySCF 2.15.1, in SMD water unless another continuum is named, on B3LYP-D4's structures, which a learned potential proposed, and with B3LYP-D4's vibrations. Any CCSD(T) is Psi4 1.11's DLPNO, with MP2's correction to the basis limit and ωB97M-V's solvation. The separate reactants are the cluster alone, and the etchant with its waters, each at 1 mol/L but for water, which is pure. Every method's barrier is along the path whose top is the lowest found by ωB97M-V, though it may start from a minimum beside that path, and every method's highest free energy is on that same path, which needn't be the lowest by the other methods. These calculations missed their check against measurements. ωB97M-V's barriers are 13 kJ/mol (17%) off on average for molecules in water, and order 49 of 53 clearly different pairs rightly, but its differences are about as far off as the measured ones are large. Against films' etch rates it's 27 kJ/mol (30%) off for Si, Ge and their compounds, and 44 (54%) too low for metals' oxides. It orders only 24 of 35 clear pairs of films rightly, and wrongly makes nitride faster than silica in dilute HF, and Ge slower than Si in H₂O₂.", "In our oxidations by peroxides, ωB97M-V is on average 14 kJ/mol (about 12% of the barrier) above CCSD(T) at 100 highest saddles whose O–O is over 1.7 Å, by up to 49, but on average level with it at 292 shorter ones. So a barrier with a long O–O is probably too high, and its choice between two mechanisms with unlike O–O lengths is unreliable.", "The products' complex is the lowest oxidised form that was found, which may lie further steps beyond the last saddle."], "members": [{"member": "GeH₃–GeH₃", "note": "Oxidation in one step.", "ωB97M-V": 136.0, "PBE0-D3(BJ)": 123.7, "r²SCAN-D4": 92.9, "LC-ωPBE-D3(BJ)": 165.9, "ωB97M-V in C-PCM": 126.9}, {"member": "GeH₂(GeH₃)–GeH₃", "note": "Oxidation in one step.", "ωB97M-V": 134.1, "PBE0-D3(BJ)": 122.6, "r²SCAN-D4": 92.2, "LC-ωPBE-D3(BJ)": 164.1, "CCSD(T)": 128.3, "ωB97M-V in C-PCM": 126.3}, {"member": "GeH(GeH₃)₂–GeH₃", "note": "Oxidation in one step.", "ωB97M-V": 132.2, "PBE0-D3(BJ)": 122.7, "r²SCAN-D4": 93.2, "LC-ωPBE-D3(BJ)": 166.1, "ωB97M-V in C-PCM": 123.2}, {"member": "Ge(GeH₃)₃–GeH₃", "note": "Oxidation in several steps.", "ωB97M-V": 126.0, "PBE0-D3(BJ)": 120.3, "r²SCAN-D4": 91.3, "LC-ωPBE-D3(BJ)": 163.4, "ωB97M-V in C-PCM": 114.5}], "agreement": {"margin": 4.0, "all methods": {"on_each_member's_sign": {"agree": 4, "disagree": 0}, "on_each_pair's_order": {"agree": 0, "disagree": 0, "too_close_to_tell": 6}}, "PBE0-D3(BJ) against ωB97M-V": {"on_each_member's_sign": {"agree": 4, "disagree": 0}, "on_each_pair's_order": {"agree": 0, "disagree": 0, "too_close_to_tell": 6}, "mean_difference": -9.75, "mean_absolute_difference_as_percent_of_the_mean_size": 7.4, "mean_absolute_difference_in_changes_between_members_as_percent_of_their_mean_size": 68.3}, "r²SCAN-D4 against ωB97M-V": {"on_each_member's_sign": {"agree": 4, "disagree": 0}, "on_each_pair's_order": {"agree": 0, "disagree": 0, "too_close_to_tell": 6}, "mean_difference": -39.7, "mean_absolute_difference_as_percent_of_the_mean_size": 30.0, "mean_absolute_difference_in_changes_between_members_as_percent_of_their_mean_size": 88.1}, "LC-ωPBE-D3(BJ) against ωB97M-V": {"on_each_member's_sign": {"agree": 4, "disagree": 0}, "on_each_pair's_order": {"agree": 0, "disagree": 0, "too_close_to_tell": 6}, "mean_difference": 32.8, "mean_absolute_difference_as_percent_of_the_mean_size": 24.8, "mean_absolute_difference_in_changes_between_members_as_percent_of_their_mean_size": 82.8}, "ωB97M-V in C-PCM against ωB97M-V": {"on_each_member's_sign": {"agree": 4, "disagree": 0}, "on_each_pair's_order": {"agree": 3, "disagree": 0, "too_close_to_tell": 3}, "mean_difference": -9.35, "mean_absolute_difference_as_percent_of_the_mean_size": 7.1, "mean_absolute_difference_in_changes_between_members_as_percent_of_their_mean_size": 35.1}}}, {"quantity": "the path's highest free energy above the separate reactants at 25 °C, in kJ/mol", "methods_and_checks": ["Each cluster is a free molecule, whose name gives the bond that breaks after a dash, or as atoms 1 and 2 of its SMILES, and one step's rate isn't a film's etch rate. The functionals' values are def2-TZVPD single points by PySCF 2.15.1, in SMD water unless another continuum is named, on B3LYP-D4's structures, which a learned potential proposed, and with B3LYP-D4's vibrations. Any CCSD(T) is Psi4 1.11's DLPNO, with MP2's correction to the basis limit and ωB97M-V's solvation. The separate reactants are the cluster alone, and the etchant with its waters, each at 1 mol/L but for water, which is pure. Every method's barrier is along the path whose top is the lowest found by ωB97M-V, though it may start from a minimum beside that path, and every method's highest free energy is on that same path, which needn't be the lowest by the other methods. These calculations missed their check against measurements. ωB97M-V's barriers are 13 kJ/mol (17%) off on average for molecules in water, and order 49 of 53 clearly different pairs rightly, but its differences are about as far off as the measured ones are large. Against films' etch rates it's 27 kJ/mol (30%) off for Si, Ge and their compounds, and 44 (54%) too low for metals' oxides. It orders only 24 of 35 clear pairs of films rightly, and wrongly makes nitride faster than silica in dilute HF, and Ge slower than Si in H₂O₂.", "In our oxidations by peroxides, ωB97M-V is on average 14 kJ/mol (about 12% of the barrier) above CCSD(T) at 100 highest saddles whose O–O is over 1.7 Å, by up to 49, but on average level with it at 292 shorter ones. So a barrier with a long O–O is probably too high, and its choice between two mechanisms with unlike O–O lengths is unreliable.", "The products' complex is the lowest oxidised form that was found, which may lie further steps beyond the last saddle."], "members": [{"member": "GeH₃–GeH₃", "ωB97M-V": 136.0, "PBE0-D3(BJ)": 123.7, "r²SCAN-D4": 92.9, "LC-ωPBE-D3(BJ)": 165.9, "ωB97M-V in C-PCM": 126.9}, {"member": "GeH₂(GeH₃)–GeH₃", "ωB97M-V": 134.1, "PBE0-D3(BJ)": 122.6, "r²SCAN-D4": 92.2, "LC-ωPBE-D3(BJ)": 164.1, "CCSD(T)": 128.3, "ωB97M-V in C-PCM": 126.3}, {"member": "GeH(GeH₃)₂–GeH₃", "ωB97M-V": 132.2, "PBE0-D3(BJ)": 122.7, "r²SCAN-D4": 93.2, "LC-ωPBE-D3(BJ)": 166.1, "ωB97M-V in C-PCM": 123.2}, {"member": "Ge(GeH₃)₃–GeH₃", "ωB97M-V": 126.0, "PBE0-D3(BJ)": 120.3, "r²SCAN-D4": 91.3, "LC-ωPBE-D3(BJ)": 163.4, "ωB97M-V in C-PCM": 114.5}], "agreement": {"margin": 4.0, "all methods": {"on_each_member's_sign": {"agree": 4, "disagree": 0}, "on_each_pair's_order": {"agree": 0, "disagree": 0, "too_close_to_tell": 6}}, "PBE0-D3(BJ) against ωB97M-V": {"on_each_member's_sign": {"agree": 4, "disagree": 0}, "on_each_pair's_order": {"agree": 0, "disagree": 0, "too_close_to_tell": 6}, "mean_difference": -9.75, "mean_absolute_difference_as_percent_of_the_mean_size": 7.4, "mean_absolute_difference_in_changes_between_members_as_percent_of_their_mean_size": 68.3}, "r²SCAN-D4 against ωB97M-V": {"on_each_member's_sign": {"agree": 4, "disagree": 0}, "on_each_pair's_order": {"agree": 0, "disagree": 0, "too_close_to_tell": 6}, "mean_difference": -39.7, "mean_absolute_difference_as_percent_of_the_mean_size": 30.0, "mean_absolute_difference_in_changes_between_members_as_percent_of_their_mean_size": 88.1}, "LC-ωPBE-D3(BJ) against ωB97M-V": {"on_each_member's_sign": {"agree": 4, "disagree": 0}, "on_each_pair's_order": {"agree": 0, "disagree": 0, "too_close_to_tell": 6}, "mean_difference": 32.8, "mean_absolute_difference_as_percent_of_the_mean_size": 24.8, "mean_absolute_difference_in_changes_between_members_as_percent_of_their_mean_size": 82.8}, "ωB97M-V in C-PCM against ωB97M-V": {"on_each_member's_sign": {"agree": 4, "disagree": 0}, "on_each_pair's_order": {"agree": 3, "disagree": 0, "too_close_to_tell": 3}, "mean_difference": -9.35, "mean_absolute_difference_as_percent_of_the_mean_size": 7.1, "mean_absolute_difference_in_changes_between_members_as_percent_of_their_mean_size": 35.1}}}]}